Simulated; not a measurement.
{"series": "Cl at the grain boundaries of Rh (fcc)", "what_changes": "the boundary", "about": "These values are gathered from the members' own records, and the series may have further members that aren't given here. A pair of members is compared in the methods that have both. The methods disagree on it if two put it in opposite orders, each by more than any stated margin, and it's otherwise too close to tell if one is within that margin. Signs are counted likewise. A percentage is null where the mean size is within the margin. Agreement between methods doesn't show that they're right.", "quantities": [{"quantity": "segregation energy, in eV: the guest's lowest form at the boundary less its lowest in the bulk, so negative where it's bound", "methods_and_checks": ["r²SCAN relaxations, from a learned potential's search, with the other methods as single points on those structures, scaled to their own lattices. They're at 0 K, with one guest in a small periodic cell. In our tests on 14 cases in metals, twice the area moved the lowest segregation energy by 0.04 eV on average (6% of the mean size, and at most 0.20 eV), and the change in the work of separation by 0.05 eV on average (5% of the mean size, and at most 0.39 eV). Harder searches on other potentials found a form over 0.05 eV lower, in the bulk or at the boundary, in none of 40 random cases, and on the faces in 1 of 40. This sort missed its lab check, of segregation energies in metals. Differences between guests' enthalpies in one metal were off by 0.43 eV, or 139% of their measured size. The median of three of our higher-energy boundaries stood for a polycrystal. Ours is the lowest site's energy at 0 K, while a measurement is made hot, and averages over many sites."], "members": [{"member": "Σ3 (111)[1-10] symmetric tilt boundary", "r²SCAN": -0.12, "PBEsol": -0.11, "RPBE": -0.1}, {"member": "Σ11 (113)[1-10] symmetric tilt boundary", "r²SCAN": -0.82, "PBEsol": -0.8, "RPBE": -0.74}, {"member": "Σ3 (112)[1-10] symmetric tilt boundary", "r²SCAN": -1.16, "PBEsol": -1.12, "RPBE": -1.04}, {"member": "Σ9 (221)[1-10] symmetric tilt boundary", "r²SCAN": -1.24, "PBEsol": -1.22, "RPBE": -1.12}, {"member": "Σ5 (001) twist boundary", "r²SCAN": -1.54, "PBEsol": -1.49, "RPBE": -1.39}, {"member": "Σ9 (114)[1-10] symmetric tilt boundary", "r²SCAN": -0.97, "PBEsol": -0.83, "RPBE": -0.87}, {"member": "Σ7 (321)[-111] symmetric tilt boundary", "r²SCAN": -1.62, "PBEsol": -1.63, "RPBE": -1.46}, {"member": "Σ5 (210)[001] symmetric tilt boundary", "r²SCAN": -1.57, "PBEsol": -1.59, "RPBE": -1.45}, {"member": "Σ5 (310)[001] symmetric tilt boundary", "r²SCAN": -1.62, "PBEsol": -1.55, "RPBE": -1.46}], "agreement": {"margin": 0.05, "all methods": {"on_each_member's_sign": {"agree": 9, "disagree": 0}, "on_each_pair's_order": {"agree": 31, "disagree": 0, "too_close_to_tell": 5}}, "PBEsol against r²SCAN": {"on_each_member's_sign": {"agree": 9, "disagree": 0}, "on_each_pair's_order": {"agree": 31, "disagree": 0, "too_close_to_tell": 5}, "mean_difference": 0.0356, "mean_absolute_difference_as_percent_of_the_mean_size": 3.6, "mean_absolute_difference_in_changes_between_members_as_percent_of_their_mean_size": 9.8}, "RPBE against r²SCAN": {"on_each_member's_sign": {"agree": 9, "disagree": 0}, "on_each_pair's_order": {"agree": 32, "disagree": 0, "too_close_to_tell": 4}, "mean_difference": 0.114, "mean_absolute_difference_as_percent_of_the_mean_size": 9.7, "mean_absolute_difference_in_changes_between_members_as_percent_of_their_mean_size": 9.0}}}, {"quantity": "change in the ideal work of separation, in eV for each guest, when the boundary is parted into two free faces, with the guest in its lowest form on or just under either face", "methods_and_checks": ["r²SCAN relaxations, from a learned potential's search, with the other methods as single points on those structures, scaled to their own lattices. They're at 0 K, with one guest in a small periodic cell. In our tests on 14 cases in metals, twice the area moved the lowest segregation energy by 0.04 eV on average (6% of the mean size, and at most 0.20 eV), and the change in the work of separation by 0.05 eV on average (5% of the mean size, and at most 0.39 eV). Harder searches on other potentials found a form over 0.05 eV lower, in the bulk or at the boundary, in none of 40 random cases, and on the faces in 1 of 40. This sort passed its lab check, of the sign of a guest's effect on cohesion in metals. Most of those measurements are loose, and the size of the change is unchecked."], "members": [{"member": "Σ3 (111)[1-10] symmetric tilt boundary", "note": "In r²SCAN, on the faces, the cell without the guest is magnetic, which may be an artefact.", "r²SCAN": -4.87, "PBEsol": -4.79, "RPBE": -4.64}, {"member": "Σ11 (113)[1-10] symmetric tilt boundary", "r²SCAN": -4.48, "PBEsol": -4.38, "RPBE": -4.37}, {"member": "Σ3 (112)[1-10] symmetric tilt boundary", "r²SCAN": -4.17, "PBEsol": -4.1, "RPBE": -4.09}, {"member": "Σ9 (221)[1-10] symmetric tilt boundary", "note": "In r²SCAN, on the faces, the cell without the guest is magnetic, which may be an artefact.", "r²SCAN": -3.9, "PBEsol": -3.85, "RPBE": -3.79}, {"member": "Σ5 (001) twist boundary", "r²SCAN": -3.73, "PBEsol": -3.68, "RPBE": -3.52}, {"member": "Σ9 (114)[1-10] symmetric tilt boundary", "note": "In r²SCAN, on the faces, the cell without the guest is magnetic, which may be an artefact. So its faces are metastable, and the value of a guest that disturbs them is unsure by up to about 0.5 eV.", "r²SCAN": -4.38, "PBEsol": -4.41, "RPBE": -4.3}, {"member": "Σ7 (321)[-111] symmetric tilt boundary", "note": "In r²SCAN, on the faces, the cell without the guest is magnetic, which may be an artefact.", "r²SCAN": -3.61, "PBEsol": -3.49, "RPBE": -3.58}, {"member": "Σ5 (210)[001] symmetric tilt boundary", "note": "In r²SCAN, on the faces, the cell without the guest is magnetic, which may be an artefact.", "r²SCAN": -3.83, "PBEsol": -3.7, "RPBE": -3.65}, {"member": "Σ5 (310)[001] symmetric tilt boundary", "r²SCAN": -3.84, "PBEsol": -3.81, "RPBE": -3.7}], "agreement": {"margin": 0.05, "all methods": {"on_each_member's_sign": {"agree": 9, "disagree": 0}, "on_each_pair's_order": {"agree": 31, "disagree": 1, "too_close_to_tell": 4}}, "PBEsol against r²SCAN": {"on_each_member's_sign": {"agree": 9, "disagree": 0}, "on_each_pair's_order": {"agree": 32, "disagree": 0, "too_close_to_tell": 4}, "mean_difference": 0.0667, "mean_absolute_difference_as_percent_of_the_mean_size": 1.8, "mean_absolute_difference_in_changes_between_members_as_percent_of_their_mean_size": 11.9}, "RPBE against r²SCAN": {"on_each_member's_sign": {"agree": 9, "disagree": 0}, "on_each_pair's_order": {"agree": 34, "disagree": 1, "too_close_to_tell": 1}, "mean_difference": 0.13, "mean_absolute_difference_as_percent_of_the_mean_size": 3.2, "mean_absolute_difference_in_changes_between_members_as_percent_of_their_mean_size": 16.3}}}]}